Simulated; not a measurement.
{"material": "R-3m NaTmS₂(0001) on Fm-3m CaF₂(111)", "family": "junctions of semiconductors and insulators", "design": {"substrate": "CaF2", "film": "NaTmS2", "fit": 1}, "method": "One abrupt interface between two stoichiometric slabs in vacuum, at 0 K, with the film strained to the substrate. Indices are on the axes of each space group's standard setting. Each crystal was relaxed beforehand in r²SCAN+rVV10 in VASP. The learned potential PET-MAD ranked its faces and endings, and with D3 chose the arrangement, and but for magnetic metals and some other magnets set the film's thinning and inner displacements and each slab's far face, which DFT holds as they are. r²SCAN+rVV10 in our DFT code (PAW, 480 eV, dipole correction) relaxed up to 6 Å on each side of the interface, and the same atoms of each slab alone, for up to three pairs of endings. The values are those of the pair with the highest work of separation less the cost of its two cuts, which is the potential's less what the bare slabs gain in DFT. Band edges are those of the unstrained bulk crystals in HSE06, plus any spin–orbit shift from r²SCAN in VASP, lined up by the atoms' potentials in each slab's middle, and followed to the interface along any field there.", "check_against_measurements": {"summary": "The valence offsets were compared with published measurements on 103 pairs, whatever face was measured, and the conduction offsets on 40, many of them derived from measured gaps. They were 0.91 and 0.93 eV off (root mean square). Half of the valence offsets were within 0.38 eV, but 19 missed by over 1 eV, and the worst by 3.9 eV. Sorted afterwards, those with a face that is said to be made neutral by a partly filled plane, or with a warning of a field, did no better than predicting no change, and those with a gap of over 6 eV were about 1.2 eV off. The work and the dipole are unchecked. About a fifth of the library was added after this comparison: most of its magnets, ordered alloys and semimetals, every crystal of over 24 atoms, and those with Pr, Nd or a noble gas.", "properties": {"valence offset": {"bar": "missed, with a mean error in a change of 0.92 eV, against a bar of 0.35 and 1.76 for predicting no change", "least_change_taken_as_resolved": "0.95 eV"}, "conduction offset": {"bar": "missed, with a mean error in a change of 0.70 eV, against a bar of 0.35 and 1.42 for predicting no change", "least_change_taken_as_resolved": "0.95 eV"}}}, "known_limit": "Where our DFT code holds a lanthanide's 4f shell in the core, it uses pslibrary's PAW files with an added f projector. That projector was set by agreement with VASP, so a repeat in VASP isn't wholly independent. Our DFT code often warns that a k-mesh, which is shifted off Γ, lacks the crystal's symmetry. For 107 bulk crystals with that warning, the HSE06 gaps were within 0.1 eV of VASP's. Its effect on the slabs is untested.", "warnings": ["The 4f electrons of Tm are held in the core, as for a trivalent atom, by pslibrary's PAW files with an added f projector that was set by agreement with VASP.", "Nothing tests how far the two crystals would react in time, or whether this interface could be grown. Other faces, endings or oxygen contents can give very different values."], "caution": "Some of these results are doubtful; see the notes after them.", "substrate": {"formula": "CaF2", "space_group": "Fm-3m", "lattice_lengths_A": [5.427, 5.427, 5.427], "face": "(111)", "cells_in_the_ending": 1, "outer_planes_before_relaxing": "F, Ca at 0.8 Å, F at 1.6 Å", "on_the_relaxed_bare_face": "each element's outermost atom lies at a depth of 0.0 Å for F and 0.8 Å for Ca", "hse06_gap_eV": 9.49, "r2scan_rvv10_gap_without_spin_orbit_coupling_eV": 7.94, "spin_orbit_coupling_included": false, "bare_ionisation_energy_eV": 9.66, "bare_electron_affinity_eV": 0.16}, "film": {"formula": "NaTmS2", "space_group": "R-3m", "lattice_lengths_A": [3.896, 3.896, 19.649], "face": "(0001)", "cells_in_the_ending": 2, "outer_planes_before_relaxing": "Na, S₂ at 1.8 Å", "on_the_relaxed_bare_face": "each element's outermost atom lies at a depth of 0.0 Å for Na, 1.4 Å for S and 2.9 Å for Tm", "note": "The lattice lengths are the unstrained crystal's, and the bare levels the strained film's.", "hse06_gap_eV": 3.17, "r2scan_rvv10_gap_without_spin_orbit_coupling_eV": 2.67, "spin_orbit_coupling_included": true, "bare_ionisation_energy_eV": 3.38, "bare_electron_affinity_eV": 0.22}, "fit": "2 cells of NaTmS₂(0001) on 2 of CaF₂(111), with [11-20] along [10-1], in 25.5 Å² and 60 atoms; the film is strained by −1.5% and −1.5% in the plane and +1.3% along its normal", "values": {"valence_offset_eV": 5.29, "conduction_offset_eV": -1.03, "work_of_separation_J_per_m2": 0.46, "shortest_distance_across_A": 2.38, "interface_dipole_eV": -0.98, "alignment": "straddling (type I), with the lower conduction edge in NaTmS₂ and the higher valence edge in NaTmS₂"}, "standard_errors": {}, "definitions": {"valence_offset_eV": "The film's valence edge less the substrate's.", "conduction_offset_eV": "The film's conduction edge less the substrate's.", "work_of_separation_J_per_m2": "The energy to part the interface into two relaxed slabs, with the film still strained.", "shortest_distance_across_A": "The shortest distance between an atom of the substrate and one of the film.", "interface_dipole_eV": "How far joining raises the film's levels against the substrate's, from where a common vacuum level puts them."}, "search": ["the learned potential PET-MAD, with D3's dispersion, relaxed 32 placings, and has a work of separation of 0.68 J/m² for this one", "CaF₂ ends, before relaxing and in one cell of its face, in F, Ca at 0.8 Å, F at 1.6 Å", "NaTmS₂(0001) is made neutral by a partly filled outer plane, and ends, before relaxing and in 2 cells of its face, in Na, S₂ at 1.8 Å", "the potential has no spin, and was given Y in place of Tm"], "other_endings": [], "bonding": "shortest distance across 2.38 Å (Na–F, the film's atom first); contacts within 1.17 times their covalent radii and 0.7 Å of both atoms' shortest: Na–F 11.8 per nm² at 2.38–2.56 Å, S–Ca 3.9 per nm² at 3.28 Å", "structure": {"cell_A": [[3.837, 0.0, 0.0], [0.0, 6.647, 0.0], [0.0, 0.0, 51.2]], "symbols": "F Ca F F Ca F F Ca F F Ca F F Ca F F Ca F F Ca F F Ca F F Ca F F Ca F F Ca F F Ca F Na S S Tm Tm S S Na Na S S Tm Tm S S Na Na S S Tm Tm S S Na", "substrate_atoms": 36, "positions_from_the_learned_potential_A": [[0.0, 0.0, 6.64], [1.92, 1.11, 7.45], [0.0, 2.22, 8.24], [1.92, 1.11, 9.79], [3.83, 2.21, 10.57], [0.0, 6.64, 11.36], [0.0, 2.22, 12.93], [0.0, 0.0, 13.71], [1.92, 1.11, 14.5], [0.0, 0.0, 16.06], [1.92, 1.11, 16.85], [0.0, 2.22, 17.63], [1.92, 1.11, 19.23], [0.0, 2.2, 19.96], [0.0, 6.62, 20.83], [0.0, 2.17, 22.33], [3.84, 6.62, 23.22], [1.93, 1.31, 24.0], [1.92, 3.33, 6.64], [0.0, 4.43, 7.45], [1.92, 5.54, 8.24], [0.0, 4.43, 9.79], [1.92, 5.54, 10.57], [1.92, 3.32, 11.36], [1.92, 5.54, 12.93], [1.92, 3.32, 13.71], [0.0, 4.43, 14.5], [1.92, 3.32, 16.06], [0.0, 4.43, 16.85], [1.92, 5.54, 17.63], [0.0, 4.44, 19.22], [1.92, 5.56, 19.96], [1.92, 3.35, 20.75], [1.92, 5.62, 22.41], [1.92, 3.38, 22.98], [0.0, 4.31, 23.87], [0.01, 2.39, 44.56], [0.01, 4.59, 43.12], [1.93, 1.25, 43.17], [0.01, 0.14, 41.59], [1.93, 3.49, 41.57], [0.01, 2.35, 40.02], [1.93, 5.71, 40.02], [1.93, 1.26, 38.23], [0.01, 4.58, 38.23], [1.93, 3.47, 36.43], [0.01, 0.15, 36.43], [1.93, 5.69, 34.91], [0.01, 2.37, 34.91], [1.93, 1.26, 33.39], [0.01, 4.58, 33.39], [0.01, 0.15, 31.59], [1.93, 3.47, 31.59], [0.01, 2.36, 29.83], [1.93, 5.69, 29.86], [0.01, 4.6, 28.27], [1.93, 1.23, 28.25], [0.01, 0.12, 26.7], [1.93, 3.5, 26.76], [0.01, 2.4, 25.27]], "relaxed_positions_A": [[0.0, 0.0, 6.64], [1.92, 1.11, 7.45], [0.0, 2.22, 8.24], [1.92, 1.11, 9.79], [3.83, 2.21, 10.57], [0.0, 6.64, 11.36], [0.0, 2.22, 12.93], [0.0, 0.0, 13.71], [1.92, 1.11, 14.5], [0.0, 0.0, 16.06], [1.92, 1.11, 16.85], [0.0, 2.22, 17.63], [1.92, 1.11, 19.19], [0.0, 2.19, 19.97], [0.0, 6.62, 20.79], [0.0, 2.16, 22.29], [3.84, 6.59, 23.26], [1.92, 1.29, 23.92], [1.92, 3.33, 6.64], [0.0, 4.43, 7.45], [1.92, 5.54, 8.24], [0.0, 4.43, 9.79], [1.92, 5.54, 10.57], [1.92, 3.32, 11.36], [1.92, 5.54, 12.93], [1.92, 3.32, 13.71], [0.0, 4.43, 14.5], [1.92, 3.32, 16.06], [0.0, 4.43, 16.85], [1.92, 5.54, 17.63], [0.0, 4.43, 19.19], [1.92, 5.56, 19.98], [1.92, 3.35, 20.72], [1.92, 5.61, 22.37], [1.92, 3.38, 22.96], [0.0, 4.3, 23.78], [0.0, 2.39, 44.36], [0.0, 4.58, 42.92], [1.92, 1.24, 42.97], [0.0, 0.13, 41.4], [1.92, 3.49, 41.37], [0.0, 2.35, 39.83], [1.92, 5.7, 39.82], [1.92, 1.25, 38.03], [0.0, 4.58, 38.03], [1.92, 3.47, 36.23], [0.0, 0.15, 36.23], [1.92, 5.68, 34.71], [0.0, 2.36, 34.71], [1.92, 1.25, 33.2], [0.0, 4.58, 33.2], [0.0, 0.15, 31.4], [1.92, 3.47, 31.4], [0.0, 2.35, 29.58], [1.92, 5.69, 29.61], [0.0, 4.6, 28.1], [1.92, 1.23, 28.07], [0.0, 0.11, 26.54], [1.92, 3.5, 26.61], [0.0, 2.4, 25.21]], "largest_force_eV_per_A": 0.055}, "notes_on_the_results": {"warnings": ["NaTmS₂'s bare levels, and so the dipole, are those of its partly filled plane, and may be far from a real surface's. So may the line-up, where the crystals hardly bond."]}, "run_times": ["structure search with the learned potential PET-MAD and D3 (60 atoms): 158 s on 16 vCPUs (AMD EPYC).", "r²SCAN+rVV10 potentials and edges of a bulk crystal in our DFT code, 2 runs (3 to 4 atoms): 8 to 9 s each on 16 vCPUs (Intel Xeon).", "HSE06 band edges of a bulk crystal in our DFT code (3 atoms): 5 s on 16 vCPUs (Intel Xeon).", "HSE06 band edges of a bulk crystal in our DFT code (4 atoms): 19 s on 16 vCPUs (AMD EPYC).", "r²SCAN+rVV10 relaxation of a slab in our DFT code, 3 runs (24 to 60 atoms): 27 to 225 s each on 16 vCPUs (AMD EPYC).", "r²SCAN+rVV10 single point of a slab in our DFT code, 3 runs (24 to 60 atoms): 19 to 89 s each on 16 vCPUs (AMD EPYC)."]}